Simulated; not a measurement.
{"material": "C2/m Al₂O₃(100) on F-43m CdS(100)", "family": "junctions of semiconductors and insulators", "design": {"substrate": "CdS F-43m", "film": "Al2O3 C2/m", "fit": 1}, "method": "One abrupt interface between two stoichiometric slabs in vacuum, at 0 K, with the film strained to the substrate. Indices are on the axes of each space group's standard setting. Each crystal was relaxed beforehand in r²SCAN+rVV10 in VASP. The learned potential PET-MAD ranked its faces and endings, and with D3 chose the arrangement, and but for magnetic metals and some other magnets set the film's thinning and inner displacements and each slab's far face, which DFT holds as they are. r²SCAN+rVV10 in our DFT code (PAW, 480 eV, dipole correction) relaxed up to 6 Å on each side of the interface, and the same atoms of each slab alone, for up to three pairs of endings. The values are those of the pair with the highest work of separation less the cost of its two cuts, which is the potential's less what the bare slabs gain in DFT. Band edges are those of the unstrained bulk crystals in HSE06, plus any spin–orbit shift from r²SCAN in VASP, lined up by the atoms' potentials in each slab's middle, and followed to the interface along any field there.", "check_against_measurements": {"summary": "The valence offsets were compared with published measurements on 103 pairs, whatever face was measured, and the conduction offsets on 40, many of them derived from measured gaps. They were 0.91 and 0.93 eV off (root mean square). Half of the valence offsets were within 0.38 eV, but 19 missed by over 1 eV, and the worst by 3.9 eV. Sorted afterwards, those with a face that is said to be made neutral by a partly filled plane, or with a warning of a field, did no better than predicting no change, and those with a gap of over 6 eV were about 1.2 eV off. The work and the dipole are unchecked. About a fifth of the library was added after this comparison: most of its magnets, ordered alloys and semimetals, every crystal of over 24 atoms, and those with Pr, Nd or a noble gas.", "properties": {"valence offset": {"bar": "missed, with a mean error in a change of 0.92 eV, against a bar of 0.35 and 1.76 for predicting no change", "least_change_taken_as_resolved": "0.95 eV"}, "conduction offset": {"bar": "missed, with a mean error in a change of 0.70 eV, against a bar of 0.35 and 1.42 for predicting no change", "least_change_taken_as_resolved": "0.95 eV"}}}, "known_limit": "Our DFT code often warns that a k-mesh, which is shifted off Γ, lacks the crystal's symmetry. For 107 bulk crystals with that warning, the HSE06 gaps were within 0.1 eV of VASP's. Its effect on the slabs is untested.", "warnings": ["Nothing tests how far the two crystals would react in time, or whether this interface could be grown. Other faces, endings or oxygen contents can give very different values."], "caution": "Some of these results are doubtful; see the notes after them.", "substrate": {"formula": "CdS", "space_group": "F-43m", "lattice_lengths_A": [5.862, 5.862, 5.862], "face": "(100)", "cells_in_the_ending": 2, "outer_planes_before_relaxing": "Cd, S₂ at 1.5 Å, Cd₂ at 2.9 Å", "on_the_relaxed_bare_face": "each element's outermost atom lies at a depth of 0.0 Å for Cd and 0.2 Å for S", "hse06_gap_eV": 2.11, "r2scan_rvv10_gap_without_spin_orbit_coupling_eV": 1.5, "spin_orbit_coupling_included": true, "bare_ionisation_energy_eV": 6.21, "bare_electron_affinity_eV": 4.1}, "film": {"formula": "Al2O3", "space_group": "C2/m", "lattice_lengths_A": [11.754, 2.903, 5.61], "face": "(100)", "cells_in_the_ending": 1, "outer_planes_before_relaxing": "AlO₂, Al at 0.9 Å, O₂ at 2.0 Å", "on_the_relaxed_bare_face": "each element's outermost atom lies at a depth of 0.0 Å for O and 0.3 Å for Al", "note": "The lattice lengths are the unstrained crystal's, and the bare levels the strained film's.", "hse06_gap_eV": 6.64, "r2scan_rvv10_gap_without_spin_orbit_coupling_eV": 5.57, "spin_orbit_coupling_included": false, "bare_ionisation_energy_eV": 7.91, "bare_electron_affinity_eV": 1.27}, "fit": "2 cells of Al₂O₃(100) on 2 of CdS(100), with [010] along [001], in 34.4 Å² and 112 atoms; the film is strained by +4.5% and +1.0% in the plane and −3.0% along its normal", "values": {"valence_offset_eV": -1.86, "conduction_offset_eV": 2.67, "work_of_separation_J_per_m2": 0.53, "shortest_distance_across_A": 2.36, "interface_dipole_eV": -0.17, "alignment": "straddling (type I), with the lower conduction edge in CdS and the higher valence edge in CdS"}, "standard_errors": {}, "definitions": {"valence_offset_eV": "The film's valence edge less the substrate's.", "conduction_offset_eV": "The film's conduction edge less the substrate's.", "work_of_separation_J_per_m2": "The energy to part the interface into two relaxed slabs, with the film still strained.", "shortest_distance_across_A": "The shortest distance between an atom of the substrate and one of the film.", "interface_dipole_eV": "How far joining raises the film's levels against the substrate's, from where a common vacuum level puts them."}, "search": ["the learned potential PET-MAD, with D3's dispersion, relaxed 32 placings of 2 pairs of endings, and has a work of separation of 0.52 J/m² for this one", "CdS(100) is made neutral by a partly filled outer plane, and ends, before relaxing and in 2 cells of its face, in Cd, S₂ at 1.5 Å, Cd₂ at 2.9 Å", "Al₂O₃ ends, before relaxing and in one cell of its face, in AlO₂, Al at 0.9 Å, O₂ at 2.0 Å"], "other_endings": ["in the same DFT with CdS ending in S, Cd₂ at 1.5 Å, S₂ at 2.9 Å, which ranks 0.57 J/m² behind: valence offset +0.09 eV, conduction offset +4.62 eV, dipole +0.17 eV and work of separation 0.26 J/m², with a bare ionisation energy of 7.83 eV for CdS and Al–S nearest across (its joined cell's furthest atom, of S, moved 0.83 Å)"], "bonding": "shortest distance across 2.36 Å (O–Cd, the film's atom first); contacts within 1.17 times their covalent radii and 0.7 Å of both atoms' shortest: O–Cd 2.9 per nm² at 2.36 Å", "structure": {"cell_A": [[4.145, 4.145, 0.0], [-4.145, 4.145, 0.0], [0.0, 0.0, 57.6]], "symbols": "Cd S S Cd Cd S S Cd Cd S S Cd Cd S S Cd Cd S S Cd Cd S S Cd Cd S S Cd Cd S S Cd O O Al Al O O Al Al O O O O Al Al O O Al Al O O O O Al Al O O Al Al O O O O Al Al O O Al Al O O O O Al Al O O Al Al O O O O Al Al O O Al Al O O O O Al Al O O Al Al O O O O Al Al O O Al Al O O", "substrate_atoms": 32, "positions_from_the_learned_potential_A": [[0.0, 8.28, 6.91], [1.82, 4.14, 7.11], [-1.82, 4.14, 7.11], [-2.07, 6.21, 8.6], [2.07, 6.22, 8.6], [0.0, 2.06, 10.08], [-0.0, 6.23, 10.08], [-0.0, 0.0, 11.53], [-0.0, 4.15, 11.53], [2.07, 4.15, 13.0], [-2.07, 4.15, 13.0], [-2.07, 6.22, 14.46], [-2.07, 2.07, 14.46], [-0.0, 2.07, 15.93], [-0.0, 6.22, 15.93], [-4.15, 4.15, 17.4], [0.0, 4.15, 17.4], [2.07, 4.15, 18.86], [-2.07, 4.15, 18.86], [2.07, 2.07, 20.33], [-2.07, 2.07, 20.33], [-0.0, 2.07, 21.79], [-0.0, 6.22, 21.79], [-4.15, 4.15, 23.26], [0.0, 4.15, 23.26], [2.06, 4.14, 24.7], [-2.06, 4.13, 24.71], [-2.08, 6.21, 26.17], [2.06, 6.2, 26.2], [0.0, 1.82, 27.68], [-0.02, 6.51, 27.61], [-0.05, 4.18, 27.98], [-0.2, 2.14, 50.69], [-1.97, 3.91, 50.68], [-0.05, 4.06, 50.44], [-3.16, 5.1, 49.95], [-2.14, 6.14, 48.96], [-0.04, 4.04, 48.63], [-1.1, 3.03, 47.68], [-2.07, 6.08, 47.09], [-2.25, 4.19, 46.98], [0.07, 1.87, 46.9], [1.96, 2.05, 45.18], [2.19, 5.97, 45.08], [-0.06, 2.0, 45.01], [-1.04, 5.05, 44.34], [-2.11, 4.05, 43.38], [0.02, 1.92, 43.18], [1.01, 2.99, 42.21], [-2.04, 3.97, 41.54], [-0.14, 4.15, 41.48], [0.09, 8.07, 41.38], [-2.17, 4.1, 39.64], [0.13, 1.81, 39.55], [-2.12, 6.13, 39.48], [-1.02, 2.96, 38.81], [-0.02, 4.04, 37.84], [-2.04, 6.05, 37.64], [-3.12, 5.05, 36.68], [0.05, 3.95, 36.0], [-0.12, 2.06, 35.94], [-1.97, 3.91, 35.84], [-0.07, 4.08, 34.12], [0.17, 7.99, 34.03], [-2.08, 4.02, 33.94], [1.08, 2.91, 33.33], [0.02, 1.93, 32.33], [-2.0, 3.94, 32.06], [1.1, 7.04, 31.08], [0.05, 1.84, 30.47], [4.05, 4.08, 30.4], [2.26, 5.86, 30.34], [1.87, 4.21, 50.69], [0.1, 5.98, 50.68], [2.02, 6.13, 50.44], [-1.09, 7.17, 49.95], [-0.06, 8.22, 48.96], [2.04, 6.12, 48.63], [0.98, 5.11, 47.68], [0.01, 8.15, 47.09], [-0.18, 6.26, 46.98], [2.14, 3.95, 46.9], [4.03, 4.12, 45.18], [0.11, 3.9, 45.08], [2.01, 4.07, 45.01], [1.04, 7.12, 44.34], [-0.04, 6.13, 43.38], [2.09, 3.99, 43.18], [3.08, 5.07, 42.21], [0.04, 6.04, 41.54], [1.93, 6.22, 41.48], [-1.98, 6.0, 41.38], [-0.09, 6.17, 39.64], [2.2, 3.88, 39.55], [-0.05, 8.2, 39.48], [1.05, 5.03, 38.81], [2.05, 6.11, 37.84], [0.03, 8.12, 37.64], [-1.04, 7.12, 36.68], [2.12, 6.03, 36.0], [1.95, 4.13, 35.94], [0.1, 5.98, 35.84], [2.01, 6.16, 34.11], [-1.9, 5.91, 34.02], [-0.01, 6.1, 33.94], [3.17, 5.01, 33.32], [2.09, 3.99, 32.4], [0.07, 6.02, 32.09], [-1.01, 5.03, 31.12], [2.17, 3.96, 30.61], [1.97, 2.06, 30.37], [0.18, 3.87, 30.28]], "relaxed_positions_A": [[0.0, 8.28, 6.91], [1.82, 4.14, 7.11], [-1.82, 4.14, 7.11], [-2.07, 6.21, 8.6], [2.07, 6.22, 8.6], [0.0, 2.06, 10.08], [-0.0, 6.23, 10.08], [0.0, 0.0, 11.53], [0.0, 4.15, 11.53], [2.07, 4.15, 13.0], [-2.07, 4.15, 13.0], [-2.07, 6.22, 14.46], [-2.07, 2.07, 14.46], [0.0, 2.07, 15.93], [0.0, 6.22, 15.93], [-4.15, 4.15, 17.4], [0.0, 4.15, 17.4], [2.07, 4.15, 18.86], [-2.07, 4.15, 18.86], [2.07, 2.07, 20.33], [-2.07, 2.07, 20.33], [0.0, 2.07, 21.79], [0.0, 6.22, 21.79], [-4.15, 4.15, 23.26], [0.0, 4.15, 23.26], [2.06, 4.14, 24.71], [-2.06, 4.13, 24.71], [-2.07, 6.21, 26.17], [2.06, 6.2, 26.19], [0.01, 1.81, 27.68], [-0.01, 6.5, 27.61], [-0.04, 4.17, 27.98], [-0.2, 2.14, 50.7], [-1.97, 3.91, 50.69], [-0.05, 4.06, 50.45], [-3.16, 5.1, 49.96], [-2.14, 6.14, 48.97], [-0.03, 4.05, 48.64], [-1.1, 3.03, 47.69], [-2.07, 6.08, 47.1], [-2.25, 4.19, 46.99], [0.07, 1.87, 46.91], [1.96, 2.05, 45.19], [2.19, 5.97, 45.09], [-0.06, 2.0, 45.02], [-1.04, 5.05, 44.35], [-2.11, 4.05, 43.39], [0.02, 1.92, 43.19], [1.01, 2.99, 42.22], [-2.04, 3.97, 41.55], [-0.14, 4.15, 41.49], [0.09, 8.07, 41.39], [-2.17, 4.1, 39.65], [0.13, 1.81, 39.56], [-2.12, 6.13, 39.49], [-1.02, 2.96, 38.82], [-0.02, 4.04, 37.85], [-2.04, 6.05, 37.65], [-3.12, 5.05, 36.69], [0.05, 3.95, 36.02], [-0.12, 2.06, 35.95], [-1.97, 3.91, 35.85], [-0.08, 4.08, 34.12], [0.17, 8.0, 34.04], [-2.08, 4.02, 33.94], [1.08, 2.92, 33.34], [0.02, 1.93, 32.35], [-2.01, 3.94, 32.08], [1.1, 7.05, 31.09], [0.05, 1.85, 30.49], [4.05, 4.09, 30.42], [2.26, 5.86, 30.35], [1.87, 4.21, 50.7], [0.1, 5.98, 50.69], [2.03, 6.13, 50.45], [-1.09, 7.17, 49.96], [-0.06, 8.22, 48.97], [2.04, 6.12, 48.64], [0.98, 5.11, 47.69], [0.01, 8.15, 47.1], [-0.18, 6.26, 46.99], [2.14, 3.95, 46.91], [4.03, 4.12, 45.19], [0.11, 3.9, 45.09], [2.01, 4.07, 45.02], [1.04, 7.12, 44.35], [-0.04, 6.13, 43.39], [2.09, 3.99, 43.19], [3.08, 5.07, 42.22], [0.04, 6.04, 41.55], [1.93, 6.22, 41.49], [-1.98, 6.0, 41.39], [-0.09, 6.17, 39.65], [2.2, 3.88, 39.56], [-0.04, 8.2, 39.49], [1.05, 5.03, 38.82], [2.05, 6.11, 37.85], [0.03, 8.12, 37.65], [-1.04, 7.12, 36.69], [2.13, 6.03, 36.02], [1.95, 4.13, 35.95], [0.11, 5.98, 35.85], [2.01, 6.16, 34.12], [-1.9, 5.91, 34.04], [-0.01, 6.1, 33.95], [3.17, 5.01, 33.33], [2.09, 3.99, 32.41], [0.07, 6.02, 32.1], [-1.01, 5.03, 31.12], [2.17, 3.96, 30.62], [1.97, 2.07, 30.39], [0.18, 3.87, 30.3]], "largest_force_eV_per_A": 0.029}, "notes_on_the_results": {"warnings": ["CdS's bare levels, and so the dipole, are those of its partly filled plane, and may be far from a real surface's. So may the line-up, where the crystals hardly bond.", "Alone, the slab of CdS has rearranged, moving an atom of Cd by 1.2 Å, much as in the joined cell. Its bare levels are that slab's, and the work is measured against it."]}, "run_times": ["structure search with the learned potential PET-MAD and D3 (112 atoms): 198 s on 16 vCPUs (Intel Xeon).", "r²SCAN+rVV10 potentials and edges of a bulk crystal in our DFT code, 2 runs (2 to 10 atoms): 5 to 13 s each on 16 vCPUs (Intel Xeon).", "HSE06 band edges of a bulk crystal in our DFT code, 2 runs (2 to 10 atoms): 7 to 27 s each on 16 vCPUs (Intel Xeon).", "r²SCAN+rVV10 relaxation of a slab in our DFT code, 5 runs (32 to 112 atoms): 49 to 411 s each on 16 vCPUs (AMD EPYC, Intel Xeon).", "r²SCAN+rVV10 single point of a slab in our DFT code, 5 runs (32 to 112 atoms): 18 to 104 s each on 16 vCPUs (AMD EPYC)."]}